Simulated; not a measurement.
{"formula": "KLiZn2O3", "space_group": "P4_2/mnm", "property": "band gap", "method": {"name": "HSE06, without phonons or spin–orbit coupling, but for the values that name the coupling", "program": "dft", "known_error": "In our tests on 31 oxides and halides of Zn, Cd, Ga, In, Ge, Sn or Sb, HSE06's gap was nearly always narrower than the measured one, by 0.55 eV on average."}, "structure": {"cell": {"a": 10.176, "c": 3.368}, "sites": [["K", "4f", 0.1079, 0.1079, 0], ["Li", "4g", 0.1988, 0.8012, 0], ["Zn", "8i", 0.1745, 0.4277, 0], ["O", "4f", 0.3654, 0.3654, 0], ["O", "8i", 0.1583, 0.6163, 0]], "relaxed_in": "r²SCAN", "starting_structure": "a guess, made by putting other elements into another crystal's structure, and relaxing or resizing it with learned potentials"}, "values": {"band_gap_eV": 3.6, "gap_type": "direct", "valence_top_at": "Γ", "conduction_bottom_at": "Γ", "least_direct_gap_eV": 3.6, "band_gap_with_spin_orbit_eV": 3.59}, "ground_state": {"method": "r²SCAN", "program": "dft", "energy_above_hull_meV_per_atom": 0, "band_gap_eV": 2.46, "magnetic_order": "none"}, "notes_on_the_results": {"notes": ["The gap with spin–orbit coupling is HSE06's, less the 0.01 eV that the coupling takes from the gap in r²SCAN on this structure."]}, "run_times": {"this_property": ["HSE06 single point (28 atoms, 32 k-points): 19 s on 16 vCPUs (AMD EPYC).", "r²SCAN+SOC single point with band energies (28 atoms, 32 k-points, with a search for the band edges over many further k-points): 39 s on 16 vCPUs (Intel Xeon).", "Together these used 15 vCPU-minutes.", "Of these, the runs added for a study of the band edges with spin–orbit coupling (methods run: r²SCAN+SOC) used 10 vCPU-minutes.", "A calculation may also rest on runs that weren't added for it."]}}